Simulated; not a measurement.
{"property": "segregation of a dopant, solute or vacancy to a planar fault", "host": "BN", "host_structure": "zinc-blende", "fault": "coherent twin boundary on (1 1 1)", "guest": "Se on a site of N, at a charge of +1", "series": ["Guests on sites of N at the coherent twin boundary on (1 1 1) in zinc-blende BN"], "definition": "A segregation energy is that of the cell with the guest at a site, less that with it at the reference, 7.6 Å from the fault's middle. A negative one means that the fault binds the guest. The twin is a rotated one, which keeps the crystal's polarity. The cell has a uniform background of opposite charge, and no free carriers. The record is for this charge alone, which needn't be the stable one. The fault is polar: in r²SCAN an electron's potential energy steps by +0.04 eV across it, as the height rises towards the cation face. So a positive guest lies 0.040 eV higher anywhere below the fault, until free carriers screen the step. Its energies are shifted to count from the crystal on the other side, with the repeated cell's own field taken out. Every method takes r²SCAN's step, so they agree more than they otherwise would.", "method": "r²SCAN, with plane waves and PAW, in a fixed periodic cell of 384 sites, in which the faults lie 17 Å apart and the guest 8.8 Å from its images. The learned potential PET-MAD, which knows no charge, relaxed 24 starts, with the guest or its neighbours pushed off each site. r²SCAN relaxed every atom, from each ideal site, shaken and without symmetry. The plane waves faded out smoothly about a cutoff of 510 eV, with Gaussian smearing of 0.01 eV, and energies are taken to zero width. The k-mesh was 3×3×1, shifted off Γ. The DFT code's search for lower electronic states ran on each final structure, and included magnetic ones. HSE06 and PBEsol repeated the main sites as single points on r²SCAN's structures, at 480 and 480 eV. The structures were scaled by 0.999 for PBEsol, which brings the pure host to that functional's own volume. There is no spin–orbit coupling, and no vibration or temperature. Neighbours are listed out to 1.91 Å, or to 1.22 times the nearest one's distance if that is more.", "known_errors": "No segregation energy has been checked against a measurement. Wider or longer cells moved ten guests' energies by 0.003 eV (3%) on average, and at most by 0.019. A search with about three times the starts, and harder shakes, changed one of 32 cases drawn at random by over 0.01 eV: an interstitial H, by 0.08. None of those guests had a lone pair.", "segregation_energy_on_the_site_nearest_the_fault's_middle_eV": {"r2SCAN": -0.167, "HSE06": -0.158, "PBEsol": -0.169}, "agreement": "The methods agree on the sign. They span 0.011, or 7% of their mean size.", "sites": [{"height_ang": 0.79, "segregation_energy_eV": {"r2SCAN": -0.167, "HSE06": -0.158, "PBEsol": -0.169}, "r2SCAN": {"without_the_guest": {"stacking": "hexagonal", "neighbours_ang": "3 B at 1.564, 1 B at 1.576", "bader_charge_e": -2.26}, "neighbours_ang": "3 B at 1.846, 1 B at 1.862", "move_off_the_site_ang": 0.0, "bader_charge_e": -1.23, "gap_on_a_mesh_that_misses_the_band_edges_eV": 4.66}}, {"height_ang": -1.31, "segregation_energy_eV": {"r2SCAN": 0.001, "HSE06": 0.005, "PBEsol": -0.004}, "r2SCAN": {"without_the_guest": {"stacking": "cubic", "neighbours_ang": "4 B at 1.564", "bader_charge_e": -2.27}, "neighbours_ang": "4 B at 1.847", "move_off_the_site_ang": 0.0, "bader_charge_e": -1.25, "gap_on_a_mesh_that_misses_the_band_edges_eV": 4.44}}, {"height_ang": 2.87, "segregation_energy_eV": {"r2SCAN": -0.027}, "r2SCAN": {"without_the_guest": {"stacking": "cubic", "neighbours_ang": "4 B at 1.563", "bader_charge_e": -2.26}, "neighbours_ang": "3 B at 1.844, 1 B at 1.853", "move_off_the_site_ang": 0.0, "bader_charge_e": -1.25, "gap_on_a_mesh_that_misses_the_band_edges_eV": 4.43}}, {"height_ang": -3.4, "segregation_energy_eV": {"r2SCAN": 0.039}, "r2SCAN": {"without_the_guest": {"stacking": "cubic", "neighbours_ang": "4 B at 1.563", "bader_charge_e": -2.26}, "neighbours_ang": "3 B at 1.843, 1 B at 1.851", "move_off_the_site_ang": 0.01, "bader_charge_e": -1.24, "gap_on_a_mesh_that_misses_the_band_edges_eV": 4.29}}, {"height_ang": 7.04, "segregation_energy_eV": {"r2SCAN": 0.0}, "r2SCAN": {"without_the_guest": {"stacking": "cubic", "neighbours_ang": "4 B at 1.563", "bader_charge_e": -2.26}, "neighbours_ang": "3 B at 1.843, 1 B at 1.851", "move_off_the_site_ang": 0.01, "bader_charge_e": -1.24, "gap_on_a_mesh_that_misses_the_band_edges_eV": 4.24}}, {"height_ang": -7.56, "role": "the reference", "stands_at_eV": 0.04, "r2SCAN": {"without_the_guest": {"stacking": "cubic", "neighbours_ang": "4 B at 1.563", "bader_charge_e": -2.26}, "neighbours_ang": "3 B at 1.843, 1 B at 1.851", "move_off_the_site_ang": 0.01, "bader_charge_e": -1.24, "gap_on_a_mesh_that_misses_the_band_edges_eV": 4.23}}], "clean_fault_r2SCAN": {"energy_mJ_per_m2": 93.8, "expansion_along_the_normal_ang": 0.019, "volume_for_each_site_ang3": 5.89}, "perfect_crystal_r2SCAN": {"space_group": "F-43m (216)", "unstrained_cell_to_which_the_indices_refer": {"a_ang": 3.61, "b_ang": 3.61, "c_ang": 3.61, "alpha": 90.0, "beta": 90.0, "gamma": 90.0}, "bulk_modulus_at_fixed_shape_and_sites_GPa": 391, "unstrained_gap_eV": 5.0}, "structures_r2SCAN": {"about": "The atoms are those nearest the guest, in Å from it, with z along the fault's normal.", "cell_ang": [[7.657, -4.421, 0.0], [0.0, 8.842, 0.0], [0.0, 0.0, 33.382]], "at_a_height_of_0.79_ang": ["Se 0.000 0.000 0.000", "B -1.502 0.867 0.632", "B 0.000 -1.735 0.632", "B 1.502 0.867 0.632", "B 0.000 0.000 -1.862", "N 1.320 2.256 0.014", "N 2.613 0.015 0.014", "N -1.294 -2.271 0.014", "N 1.294 -2.271 0.014", "N -2.613 0.015 0.014", "N -1.320 2.256 0.014", "N -1.316 0.760 2.149", "N 0.000 -1.520 2.149", "N 1.316 0.760 2.149", "N -1.301 0.751 -2.170", "N 0.000 -1.502 -2.170", "N 1.301 0.751 -2.170"], "at_the_reference": ["Se 0.000 0.000 0.000", "B -1.502 -0.867 0.625", "B 1.502 -0.867 0.625", "B 0.000 1.734 0.625", "B 0.000 0.000 -1.851", "N 1.297 2.269 0.011", "N -1.316 -2.258 0.011", "N 1.316 -2.258 0.011", "N -2.613 -0.011 0.011", "N -1.297 2.269 0.011", "N 2.613 -0.011 0.011", "N 1.301 0.751 -2.153", "N 0.000 -1.502 -2.153", "N -1.301 0.751 -2.153", "N -1.317 -0.760 2.144", "N 1.317 -0.760 2.144", "N 0.000 1.520 2.144"]}, "run_times": ["r²SCAN relaxation of the perfect crystal, in the DFT code (2 atoms): 6 s on 8 vCPUs (AMD EPYC).", "r²SCAN relaxation of a fault, with single points of it and of the perfect crystal, in the DFT code, 2 runs (32 to 68 atoms): 139 to 460 s each on 16 vCPUs (Intel Xeon).", "a search of a guest's sites and forms on the learned potential PET-MAD (384 atoms): 440 s on 32 vCPUs (AMD EPYC).", "r²SCAN runs of the wide cell without a guest, in the DFT code, 2 runs (384 atoms): 26 to 224 s each on 16 vCPUs (AMD EPYC).", "r²SCAN relaxation and single point of a guest at one site, in the DFT code, 6 runs (384 atoms): 437 to 2,070 s each on 16 vCPUs (AMD EPYC, Intel Xeon).", "HSE06 single points on r²SCAN's structures, in the DFT code (384 atoms): 3,246 s on 32 vCPUs (AMD EPYC).", "PBEsol search for the perfect crystal's volume, in the DFT code (2 atoms): 4 s on 8 vCPUs (AMD EPYC).", "PBEsol single points on r²SCAN's structures, in the DFT code, 3 runs (384 atoms): 384 to 396 s each on 16 vCPUs (AMD EPYC 9755, Intel Xeon)."]}